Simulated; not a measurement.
{"material": "Cc Cu₂SiSe₃(010) on F-43m ScNiBi(110)", "family": "junctions of semiconductors and insulators", "design": {"substrate": "ScNiBi", "film": "Cu2SiSe3", "fit": 1}, "method": "One abrupt interface between two stoichiometric slabs in vacuum, at 0 K, with the film strained to the substrate. Indices are on the axes of each space group's standard setting. Each crystal was relaxed beforehand in r²SCAN+rVV10 in VASP. The learned potential PET-MAD ranked its faces and endings, and with D3 chose the arrangement, and but for magnetic metals and some other magnets set the film's thinning and inner displacements and each slab's far face, which DFT holds as they are. r²SCAN+rVV10 in our DFT code (PAW, 480 eV, dipole correction) relaxed up to 6 Å on each side of the interface, and the same atoms of each slab alone, for up to three pairs of endings. The values are those of the pair with the highest work of separation less the cost of its two cuts, which is the potential's less what the bare slabs gain in DFT. Band edges are those of the unstrained bulk crystals in HSE06, plus any spin–orbit shift from r²SCAN in VASP, lined up by the atoms' potentials in each slab's middle, and followed to the interface along any field there.", "check_against_measurements": {"summary": "The valence offsets were compared with published measurements on 103 pairs, whatever face was measured, and the conduction offsets on 40, many of them derived from measured gaps. They were 0.91 and 0.93 eV off (root mean square). Half of the valence offsets were within 0.38 eV, but 19 missed by over 1 eV, and the worst by 3.9 eV. Sorted afterwards, those with a face that is said to be made neutral by a partly filled plane, or with a warning of a field, did no better than predicting no change, and those with a gap of over 6 eV were about 1.2 eV off. The work and the dipole are unchecked. About a fifth of the library was added after this comparison: most of its magnets, ordered alloys and semimetals, every crystal of over 24 atoms, and those with Pr, Nd or a noble gas.", "properties": {"valence offset": {"bar": "missed, with a mean error in a change of 0.92 eV, against a bar of 0.35 and 1.76 for predicting no change", "least_change_taken_as_resolved": "0.95 eV"}, "conduction offset": {"bar": "missed, with a mean error in a change of 0.70 eV, against a bar of 0.35 and 1.42 for predicting no change", "least_change_taken_as_resolved": "0.95 eV"}}}, "known_limit": "Our DFT code often warns that a k-mesh, which is shifted off Γ, lacks the crystal's symmetry. For 107 bulk crystals with that warning, the HSE06 gaps were within 0.1 eV of VASP's. Its effect on the slabs is untested.", "warnings": ["Spin–orbit coupling may close or invert ScNiBi's gap, which these edges don't allow for, so they may be out by a few tenths of an eV.", "Nothing tests how far the two crystals would react in time, or whether this interface could be grown. Other faces, endings or oxygen contents can give very different values."], "caution": "Some of these results are doubtful; see the notes after them.", "substrate": {"formula": "ScNiBi", "space_group": "F-43m", "lattice_lengths_A": [6.195, 6.195, 6.195], "face": "(110)", "cells_in_the_ending": 1, "outer_planes_before_relaxing": "ScNiBi, ScNiBi at 2.2 Å", "on_the_relaxed_bare_face": "each element's outermost atom lies at a depth of 0.0 Å for Bi, 0.3 Å for Sc and 0.4 Å for Ni", "hse06_gap_eV": 0.2, "r2scan_rvv10_gap_without_spin_orbit_coupling_eV": 0.26, "spin_orbit_coupling_included": true, "bare_ionisation_energy_eV": 3.84, "bare_electron_affinity_eV": 3.63}, "film": {"formula": "Cu2SiSe3", "space_group": "Cc", "lattice_lengths_A": [6.653, 11.686, 6.659], "face": "(010)", "cells_in_the_ending": 1, "outer_planes_before_relaxing": "CuSiSe₂, Cu₂Se₂ at 2.0 Å", "on_the_relaxed_bare_face": "each element's outermost atom lies at a depth of 0.0 Å for Se, 1.0 Å for Si and 1.1 Å for Cu", "note": "The lattice lengths are the unstrained crystal's, and the bare levels the strained film's.", "hse06_gap_eV": 1.41, "r2scan_rvv10_gap_without_spin_orbit_coupling_eV": 0.71, "spin_orbit_coupling_included": true, "bare_ionisation_energy_eV": 5.55, "bare_electron_affinity_eV": 4.14}, "fit": "2 cells of Cu₂SiSe₃(010) on 3 of ScNiBi(110), with [101] along [1-1-2], in 81.4 Å² and 195 atoms; the film is strained by −0.7% and −2.5% in the plane and +1.1% along its normal", "values": {"valence_offset_eV": -0.8, "conduction_offset_eV": 0.41, "work_of_separation_J_per_m2": 1.35, "shortest_distance_across_A": 2.17, "interface_dipole_eV": 0.92, "alignment": "straddling (type I), with the lower conduction edge in ScNiBi and the higher valence edge in ScNiBi"}, "standard_errors": {}, "definitions": {"valence_offset_eV": "The film's valence edge less the substrate's.", "conduction_offset_eV": "The film's conduction edge less the substrate's.", "work_of_separation_J_per_m2": "The energy to part the interface into two relaxed slabs, with the film still strained.", "shortest_distance_across_A": "The shortest distance between an atom of the substrate and one of the film.", "interface_dipole_eV": "How far joining raises the film's levels against the substrate's, from where a common vacuum level puts them."}, "search": ["the learned potential PET-MAD, with D3's dispersion, relaxed 32 placings, and has a work of separation of 1.44 J/m² for this one", "ScNiBi ends, before relaxing and in one cell of its face, in ScNiBi, ScNiBi at 2.2 Å", "Cu₂SiSe₃ ends, before relaxing and in one cell of its face, in CuSiSe₂, Cu₂Se₂ at 2.0 Å"], "other_endings": [], "bonding": "shortest distance across 2.17 Å (Si–Ni, the film's atom first); contacts within 1.17 times their covalent radii and 0.7 Å of both atoms' shortest: Si–Ni 2.5 per nm² at 2.17–2.23 Å, Se–Ni 1.2 per nm² at 2.35 Å, Cu–Ni 1.2 per nm² at 2.57 Å, Cu–Bi 2.5 per nm² at 2.69–2.83 Å, Se–Sc 7.4 per nm² at 2.70–3.02 Å, Si–Sc 1.2 per nm² at 2.86 Å, Se–Bi 1.2 per nm² at 2.92 Å, Cu–Sc 1.2 per nm² at 3.23 Å", "structure": {"cell_A": [[4.381, 6.195, 0.0], [-8.761, 6.195, 0.0], [0.0, 0.0, 60.48]], "symbols": "Sc Ni Bi Sc Ni Bi Sc Ni Bi Sc Ni Bi Sc Ni Bi Sc Ni Bi Sc Ni Bi Sc Ni Bi Sc Ni Bi Sc Ni Bi Sc Ni Bi Sc Ni Bi Sc Ni Bi Sc Ni Bi Sc Ni Bi Sc Ni Bi Sc Ni Bi Sc Ni Bi Sc Ni Bi Sc Ni Bi Sc Ni Bi Sc Ni Bi Sc Ni Bi Sc Ni Bi Sc Ni Bi Sc Ni Bi Sc Ni Bi Sc Ni Bi Sc Ni Bi Sc Ni Bi Sc Ni Bi Sc Ni Bi Sc Ni Bi Se Se Si Cu Se Cu Cu Se Cu Si Se Se Se Se Si Cu Se Cu Cu Se Cu Si Se Se Se Se Si Cu Se Cu Cu Se Cu Si Se Se Se Se Si Cu Se Cu Cu Se Cu Si Se Se Se Se Si Cu Se Cu Cu Se Cu Si Se Se Se Se Si Cu Se Cu Cu Se Cu Si Se Se Se Se Si Cu Se Cu Cu Se Cu Si Se Se Se Se Si Cu Se Cu Cu Se Cu Si Se Se", "substrate_atoms": 99, "positions_from_the_learned_potential_A": [[-4.38, 6.3, 7.45], [-2.19, 7.84, 7.52], [-4.38, 3.16, 7.14], [-2.19, 9.29, 9.47], [-4.38, 10.83, 9.51], [-2.19, 6.18, 9.55], [-4.38, 6.2, 11.71], [-2.19, 7.75, 11.72], [-4.38, 9.29, 11.7], [-2.19, 9.29, 13.88], [-4.38, 10.84, 13.88], [-2.19, 6.2, 13.88], [-0.0, 6.2, 16.08], [-2.19, 7.74, 16.08], [-4.38, 9.29, 16.08], [-2.19, 9.29, 18.27], [-4.38, 4.65, 18.27], [-2.19, 6.2, 18.27], [-4.38, 6.2, 20.46], [-2.19, 7.74, 20.46], [-0.0, 9.29, 20.46], [-2.19, 9.29, 22.65], [-4.38, 10.84, 22.65], [-2.19, 6.2, 22.65], [-4.38, 6.19, 24.86], [-2.19, 7.73, 24.84], [-4.35, 9.29, 24.82], [-2.15, 9.25, 27.06], [-4.35, 10.84, 26.99], [-2.21, 6.16, 27.06], [-4.53, 6.16, 29.53], [-2.1, 7.55, 29.24], [-4.43, 9.15, 29.05], [-0.0, 0.11, 7.45], [-6.57, 7.84, 7.52], [-4.38, 9.36, 7.14], [-6.57, 9.29, 9.47], [0.0, 4.64, 9.51], [-6.57, 6.18, 9.55], [0.0, 0.0, 11.71], [-6.57, 7.75, 11.72], [0.0, 3.1, 11.7], [2.19, 3.1, 13.88], [0.0, 4.65, 13.88], [-6.57, 6.2, 13.88], [-4.38, 6.2, 16.08], [-6.57, 7.74, 16.08], [-0.0, 3.1, 16.08], [2.19, 3.1, 18.27], [-4.38, 10.84, 18.27], [-6.57, 6.2, 18.27], [0.0, 0.0, 20.46], [-6.57, 7.74, 20.46], [-4.38, 9.29, 20.46], [2.19, 3.1, 22.65], [0.0, 4.65, 22.65], [-6.57, 6.2, 22.65], [-8.74, 6.19, 24.82], [-6.56, 7.74, 24.82], [-0.01, 3.1, 24.83], [-6.52, 9.32, 26.92], [0.03, 4.69, 26.96], [-6.59, 6.19, 27.07], [-4.32, 12.18, 29.45], [-6.72, 7.75, 29.19], [-0.03, 2.97, 28.93], [-0.0, 6.3, 7.45], [-2.19, 1.65, 7.52], [0.0, 3.16, 7.14], [-2.19, 3.09, 9.47], [-4.38, 4.64, 9.51], [2.19, 6.18, 9.55], [0.0, 6.2, 11.71], [-2.19, 1.55, 11.72], [-4.38, 3.1, 11.7], [-2.19, 3.1, 13.88], [-4.38, 4.65, 13.88], [2.19, 6.2, 13.88], [4.38, 6.2, 16.08], [2.19, 7.74, 16.08], [-0.0, 9.29, 16.08], [-2.19, 3.1, 18.27], [-0.0, 4.65, 18.27], [2.19, 6.2, 18.27], [-0.0, 6.2, 20.46], [2.19, 7.74, 20.46], [-0.0, 3.1, 20.46], [-2.19, 3.1, 22.65], [-4.38, 4.65, 22.65], [2.19, 6.2, 22.65], [-0.01, 6.21, 24.83], [2.18, 7.75, 24.8], [-0.03, 9.3, 24.82], [-2.29, 3.13, 26.94], [-4.42, 4.64, 27.06], [2.24, 6.2, 26.99], [0.15, 6.17, 29.27], [-2.19, 1.62, 29.04], [0.0, 9.26, 29.28], [-1.44, 7.42, 53.34], [-3.59, 4.16, 53.17], [-1.06, 9.4, 52.42], [-3.2, 6.3, 52.24], [-2.48, 10.53, 51.11], [-0.54, 6.8, 51.21], [-4.78, 9.82, 51.04], [1.82, 7.4, 50.88], [-1.57, 9.72, 49.08], [-3.63, 6.75, 49.06], [-1.46, 7.35, 49.05], [-3.66, 4.38, 48.98], [1.8, 7.48, 47.12], [-2.54, 10.46, 47.05], [-4.69, 9.85, 47.04], [-0.46, 6.63, 47.02], [-3.62, 4.29, 45.19], [-3.68, 6.65, 45.15], [-1.49, 9.75, 45.03], [-1.43, 7.39, 44.99], [-4.84, 9.73, 43.17], [-0.31, 6.75, 43.14], [1.83, 7.36, 43.14], [-2.58, 10.58, 43.06], [-1.48, 7.48, 41.22], [-3.64, 4.27, 41.14], [-1.41, 9.85, 41.13], [-3.74, 6.63, 41.11], [-2.53, 10.48, 39.29], [-0.4, 6.65, 39.25], [-4.78, 9.75, 39.12], [1.85, 7.39, 39.08], [-1.55, 9.73, 37.26], [-3.6, 6.75, 37.24], [-1.45, 7.36, 37.23], [-3.67, 4.38, 37.15], [1.72, 7.42, 35.34], [-2.55, 10.56, 35.27], [-4.67, 9.86, 35.24], [-0.95, 6.56, 35.06], [-3.61, 4.01, 33.33], [-3.09, 6.31, 33.43], [-1.78, 9.88, 33.16], [-1.13, 7.61, 33.0], [-4.29, 9.81, 31.69], [-1.98, 6.5, 31.16], [2.27, 6.51, 30.99], [-6.71, 4.87, 31.19], [0.75, 1.23, 53.34], [-5.78, 10.36, 53.17], [1.13, 3.2, 52.42], [3.37, 6.3, 52.24], [-0.29, 4.34, 51.11], [-7.12, 6.8, 51.21], [-2.59, 3.63, 51.04], [-4.75, 7.4, 50.88], [0.63, 3.52, 49.08], [2.95, 6.75, 49.06], [0.73, 1.15, 49.05], [2.91, 4.38, 48.98], [-4.77, 7.48, 47.12], [-0.35, 4.27, 47.05], [-2.5, 3.65, 47.04], [-7.03, 6.63, 47.02], [2.95, 4.29, 45.19], [2.89, 6.65, 45.15], [0.7, 3.55, 45.03], [0.76, 1.19, 44.99], [-2.65, 3.53, 43.17], [-6.89, 6.75, 43.14], [-4.74, 7.36, 43.14], [-0.39, 4.38, 43.06], [0.71, 1.29, 41.22], [2.93, 4.27, 41.14], [0.78, 3.65, 41.13], [2.83, 6.63, 41.11], [-0.34, 4.29, 39.29], [-6.97, 6.65, 39.25], [-2.59, 3.55, 39.12], [-4.72, 7.39, 39.08], [0.64, 3.53, 37.26], [2.97, 6.75, 37.24], [0.74, 1.17, 37.23], [2.9, 4.38, 37.15], [-4.68, 7.46, 35.3], [-0.4, 4.3, 35.29], [-2.52, 3.57, 35.24], [-7.0, 6.75, 35.16], [3.01, 4.42, 33.41], [2.93, 6.85, 33.34], [0.68, 3.85, 33.21], [0.74, 1.49, 33.24], [-2.43, 2.75, 31.43], [-6.81, 7.19, 31.35], [-4.63, 7.46, 32.0], [-0.67, 4.49, 31.34]], "relaxed_positions_A": [[-4.38, 6.3, 7.45], [-2.19, 7.84, 7.52], [-4.38, 3.16, 7.14], [-2.19, 9.29, 9.47], [-4.38, 10.83, 9.51], [-2.19, 6.18, 9.55], [-4.38, 6.2, 11.71], [-2.19, 7.75, 11.72], [-4.38, 9.29, 11.7], [-2.19, 9.29, 13.88], [-4.38, 10.84, 13.88], [-2.19, 6.2, 13.88], [0.0, 6.2, 16.08], [-2.19, 7.74, 16.08], [-4.38, 9.29, 16.08], [-2.19, 9.29, 18.27], [-4.38, 4.65, 18.27], [-2.19, 6.2, 18.27], [-4.38, 6.2, 20.46], [-2.19, 7.74, 20.46], [0.0, 9.29, 20.46], [-2.19, 9.29, 22.65], [-4.38, 10.84, 22.65], [-2.19, 6.2, 22.65], [-4.39, 6.2, 24.87], [-2.2, 7.74, 24.84], [-4.36, 9.3, 24.82], [-2.18, 9.27, 27.06], [-4.37, 10.85, 27.0], [-2.21, 6.18, 27.07], [-4.55, 6.17, 29.51], [-2.11, 7.56, 29.29], [-4.45, 9.17, 29.08], [-0.0, 0.11, 7.45], [-6.57, 7.84, 7.52], [-4.38, 9.36, 7.14], [-6.57, 9.29, 9.47], [0.0, 4.64, 9.51], [-6.57, 6.18, 9.55], [0.0, 0.0, 11.71], [-6.57, 7.75, 11.72], [0.0, 3.1, 11.7], [2.19, 3.1, 13.88], [0.0, 4.65, 13.88], [-6.57, 6.2, 13.88], [-4.38, 6.2, 16.08], [-6.57, 7.74, 16.08], [0.0, 3.1, 16.08], [2.19, 3.1, 18.27], [-4.38, 10.84, 18.27], [-6.57, 6.2, 18.27], [0.0, 0.0, 20.46], [-6.57, 7.74, 20.46], [-4.38, 9.29, 20.46], [2.19, 3.1, 22.65], [0.0, 4.65, 22.65], [-6.57, 6.2, 22.65], [-8.75, 6.2, 24.82], [-6.56, 7.75, 24.82], [-0.0, 3.1, 24.82], [-6.54, 9.34, 26.95], [0.02, 4.68, 27.0], [-6.61, 6.21, 27.05], [-4.32, 12.18, 29.45], [-6.72, 7.74, 29.22], [-0.03, 2.95, 28.94], [-0.0, 6.3, 7.45], [-2.19, 1.65, 7.52], [0.0, 3.16, 7.14], [-2.19, 3.09, 9.47], [-4.38, 4.64, 9.51], [2.19, 6.18, 9.55], [0.0, 6.2, 11.71], [-2.19, 1.55, 11.72], [-4.38, 3.1, 11.7], [-2.19, 3.1, 13.88], [-4.38, 4.65, 13.88], [2.19, 6.2, 13.88], [4.38, 6.2, 16.08], [2.19, 7.74, 16.08], [0.0, 9.29, 16.08], [-2.19, 3.1, 18.27], [0.0, 4.65, 18.27], [2.19, 6.2, 18.27], [0.0, 6.2, 20.46], [2.19, 7.74, 20.46], [0.0, 3.1, 20.46], [-2.19, 3.1, 22.65], [-4.38, 4.65, 22.65], [2.19, 6.2, 22.65], [-0.02, 6.21, 24.84], [2.18, 7.76, 24.81], [-0.03, 9.31, 24.83], [-2.27, 3.16, 26.96], [-4.43, 4.66, 27.08], [2.23, 6.22, 26.98], [0.17, 6.15, 29.27], [-2.2, 1.65, 29.06], [-0.02, 9.25, 29.25], [-1.44, 7.35, 53.37], [-3.59, 4.09, 53.2], [-1.06, 9.33, 52.46], [-3.2, 6.23, 52.28], [-2.47, 10.46, 51.15], [-0.54, 6.73, 51.25], [-4.78, 9.75, 51.08], [1.82, 7.33, 50.92], [-1.56, 9.65, 49.12], [-3.62, 6.68, 49.1], [-1.46, 7.28, 49.09], [-3.66, 4.31, 49.01], [1.8, 7.41, 47.16], [-2.54, 10.39, 47.09], [-4.69, 9.78, 47.08], [-0.45, 6.56, 47.06], [-3.62, 4.22, 45.23], [-3.68, 6.58, 45.19], [-1.49, 9.68, 45.07], [-1.43, 7.32, 45.03], [-4.83, 9.66, 43.21], [-0.31, 6.68, 43.18], [1.84, 7.29, 43.18], [-2.57, 10.51, 43.1], [-1.48, 7.41, 41.25], [-3.64, 4.2, 41.18], [-1.4, 9.78, 41.17], [-3.74, 6.56, 41.15], [-2.52, 10.41, 39.32], [-0.39, 6.58, 39.29], [-4.77, 9.68, 39.16], [1.86, 7.32, 39.12], [-1.55, 9.66, 37.3], [-3.6, 6.68, 37.27], [-1.45, 7.29, 37.27], [-3.67, 4.31, 37.19], [1.75, 7.37, 35.35], [-2.53, 10.5, 35.31], [-4.67, 9.81, 35.26], [-0.65, 6.55, 35.16], [-3.6, 3.98, 33.32], [-3.15, 6.29, 33.46], [-1.69, 9.85, 33.2], [-1.16, 7.54, 33.1], [-4.31, 9.84, 31.68], [-1.93, 6.52, 31.18], [2.27, 6.49, 30.98], [-6.64, 4.79, 31.21], [0.75, 1.16, 53.37], [-5.78, 10.29, 53.2], [1.13, 3.13, 52.46], [3.38, 6.23, 52.28], [-0.28, 4.27, 51.15], [-7.11, 6.73, 51.25], [-2.59, 3.56, 51.08], [-4.75, 7.33, 50.92], [0.63, 3.45, 49.12], [2.95, 6.68, 49.1], [0.73, 1.08, 49.09], [2.91, 4.31, 49.01], [-4.77, 7.41, 47.16], [-0.35, 4.2, 47.09], [-2.5, 3.58, 47.08], [-7.02, 6.56, 47.06], [2.95, 4.22, 45.23], [2.89, 6.58, 45.19], [0.7, 3.48, 45.07], [0.76, 1.12, 45.03], [-2.64, 3.46, 43.21], [-6.88, 6.68, 43.18], [-4.73, 7.29, 43.18], [-0.38, 4.31, 43.1], [0.71, 1.21, 41.25], [2.93, 4.2, 41.18], [0.79, 3.58, 41.17], [2.83, 6.56, 41.15], [-0.33, 4.22, 39.32], [-6.96, 6.58, 39.29], [-2.58, 3.48, 39.16], [-4.71, 7.32, 39.12], [0.64, 3.46, 37.3], [2.97, 6.68, 37.27], [0.74, 1.1, 37.27], [2.9, 4.31, 37.19], [-4.67, 7.39, 35.33], [-0.38, 4.23, 35.31], [-2.52, 3.53, 35.26], [-6.98, 6.7, 35.18], [3.0, 4.38, 33.43], [2.92, 6.8, 33.31], [0.67, 3.76, 33.23], [0.76, 1.4, 33.25], [-2.51, 2.8, 31.34], [-6.78, 7.12, 31.36], [-4.61, 7.47, 32.0], [-0.64, 4.47, 31.37]], "largest_force_eV_per_A": 0.059}, "notes_on_the_results": {"warnings": ["The joined cell has next to no gap in r²SCAN, so the offsets depend on how the states there are filled.", "The joined cell has rearranged, moving an atom of Si in Cu₂SiSe₃ by 1.6 Å, and another search could end elsewhere."]}, "run_times": ["structure search with the learned potential PET-MAD and D3 (195 atoms): 239 s on 16 vCPUs (Intel Xeon).", "r²SCAN+rVV10 potentials and edges of a bulk crystal in our DFT code, 2 runs (3 to 12 atoms): 10 to 14 s each on 16 vCPUs (AMD EPYC).", "HSE06 band edges of a bulk crystal in our DFT code, 2 runs (3 to 12 atoms): 7 to 31 s each on 16 vCPUs (AMD EPYC).", "r²SCAN+rVV10 relaxation of a slab in our DFT code, 3 runs (96 to 195 atoms): 154 to 1,146 s each on 16 vCPUs (Intel Xeon).", "r²SCAN+rVV10 single point of a slab in our DFT code, 3 runs (96 to 195 atoms): 117 to 561 s each on 16 vCPUs (AMD EPYC, Intel Xeon)."]}